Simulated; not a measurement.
{"title": "Ordered monolayers of R–PO(OH)₂ (R = undec-10-enyl) on bare Cu₂O(111)", "method": "Plane-wave PAW DFT in VASP 6.6.1, at 0 K with no vibrations. rev-vdW-DF2 relaxed the structures, and r²SCAN+rVV10, optB88-vdW and BEEF-vdW are single points on those. The three vdW-DFs use VASP's recommended PAW datasets at 500 eV, and r²SCAN+rVV10 harder ones at 600 eV. The single points have real-space projectors, a dipole correction and on a metal a finer mesh of k-points than the relaxations. Smearing is Gaussian, of 0.15 eV on a metal and otherwise 0.03, and energies are extrapolated to none. At each density, rigid molecules with extended chains were packed from random starts, the learned potential PET-MAD-S with D3 relaxed and varied the best of those, and DFT relaxed the lowest few. The free molecule is the lowest of up to four conformers, with its chain extended. A second search on the potential began from the lowest arrangements of the heads and their protons that it had found with ethyl tails.", "known_errors": "This kind of calculation missed our marks against measured monolayers, each of which was compared at its measured density, or else at the one with the lowest energy per molecule. For 33 layers the change of work function was off by 0.5 to 0.6 eV (69 to 87%, by the functional), mostly too negative, which is about as poor as guessing one value. Only 8 of those were measured from a clean face, and there rev-vdW-DF2 was off by 0.4 eV (56%). The tilts of 22 were off by 23° (109%), mostly too large. The thicknesses of 13 were off by 18%, and the densities of 18 by 19%, both mostly too small. The energies are unchecked. A second, harder search of 55 random layers found a packing over 0.1 eV lower for 3 of them, by up to 0.3 eV (16%). It moved their changes of work function, which depend strongly on the packing, by about 0.14 eV (12%) on average, and by up to 1.6 eV. Finer k-points moved 16 layers' energies by at most 0.02 eV (0.3% on average). The layer is a perfect crystal with at most three molecules in its cell, on a flat face. So small a cell can space the heads unevenly, which overstates a layer's crowding. A real layer has disordered chains, domains and pinholes, and may rebuild the face, as thiolates do on Cu, Ag and Au by binding adatoms. The search started from the stated form of the head, with acidic protons free to move, so another form may be lower. No barrier to forming the layer, or to its falling apart, was calculated. The energies leave out the entropy that a gas loses on binding, and any solvent, so they don't by themselves say which density forms. ", "face": {"name": "bare Cu₂O(111)", "made": "The slab was cut from the bulk crystal, with 4 trilayers, of which the lowest 2 are held. Its back is bare and relaxed. It keeps the lattice constants of r²SCAN+rVV10, and was relaxed again in each layer's own cell.", "reference": "In some cells the clean face takes another form, which in rev-vdW-DF2 lowers its energy by 0.13 eV per nm², and changes its work function by -0.13 eV. The energies and changes of work function all count from that form, whose gain per area and vacuum level are from runs in one such cell.", "caveat": "This is the stoichiometric face, whose singly bonded Cu have sunk sideways, 1.6 Å from their sites, and move easily. A face without them may be more stable, and wasn't tried."}, "molecule": {"formula": "C₁₁H₂₃O₃P", "smiles": "OP(=O)(O)CCCCCCCCCC=C", "R": "undec-10-enyl"}, "equation": "R–PO(OH)₂ → RPO₃H* + H*", "notation": "* marks what is on the face, and a negative energy is downhill from the clean face and the gas. The H* is on one of the face's anions. A tilt is from the face's normal, and the thickness runs from the clean face's highest atom to each molecule's highest, both other than H, and is averaged over the cell's molecules. The change of work function is that of the vacuum level over the face, against that under the slab. It leaves out band bending.", "layers": [{"molecules_per_nm²": 4.84, "area_per_molecule_Å²": 20.7, "molecules_in_the_cell": 3, "k_points": "2×3", "energy_of_the_equation_per_molecule_eV": {"rev-vdW-DF2": -2.72, "r²SCAN+rVV10": -2.94, "optB88-vdW": -3.23, "BEEF-vdW": -2.08}, "energy_per_area_in_rev-vdW-DF2_eV_per_nm²": -13.2, "change_of_work_function_eV": {"rev-vdW-DF2": -0.8, "r²SCAN+rVV10": -0.78, "optB88-vdW": -0.8, "BEEF-vdW": -0.66}, "tilt_of_each_tail_degrees": [33, 33, 34], "thickness_Å": 14.4, "gauche_bonds_within_the_cell's_tails": 0, "each_molecule's_bonds_to_the_face_Å": ["none", "O–Cu 1.86", "O–Cu 1.91"], "packings_relaxed_with_the_potential": 480, "DFT's_other_packings_above_it_eV_per_molecule": [0.0, 0.07], "notes_on_the_results": {"doubts": ["Not every molecule has a bond to the face, going by distances.", "Protons moved as it relaxed. In each cell the molecules have given 2 to the face, where by the equation they give 3. The values are of the relaxed structure.", "One of the face's Cu has moved by 1.0 Å under the layer, and the values include that change of the face."]}}, {"molecules_per_nm²": 3.23, "area_per_molecule_Å²": 31.0, "molecules_in_the_cell": 1, "k_points": "3×3", "energy_of_the_equation_per_molecule_eV": {"rev-vdW-DF2": -2.91, "r²SCAN+rVV10": -3.08, "optB88-vdW": -3.38, "BEEF-vdW": -2.6}, "energy_per_area_in_rev-vdW-DF2_eV_per_nm²": -9.4, "change_of_work_function_eV": {"rev-vdW-DF2": -0.57, "r²SCAN+rVV10": -0.56, "optB88-vdW": -0.57, "BEEF-vdW": -0.44}, "tilt_of_each_tail_degrees": [52], "thickness_Å": 11.5, "gauche_bonds_within_the_cell's_tails": 0, "each_molecule's_bonds_to_the_face_Å": ["O–Cu 1.85"], "packings_relaxed_with_the_potential": 239, "DFT's_other_packings_above_it_eV_per_molecule": [0.01, 0.06], "notes_on_the_results": {"doubts": ["One of the face's Cu has moved by 1.4 Å under the layer, and the values include that change of the face."]}}], "between_the_densities": {"molecules_per_nm²_with_the_lowest_energy_per_molecule": {"rev-vdW-DF2": 3.23, "r²SCAN+rVV10": 3.23, "optB88-vdW": 3.23, "BEEF-vdW": 3.23}, "one_density_is_within_0.05_eV_of_the_lowest_in_every_method": true, "energy_of_each_added_molecule_eV": {"from 3.23 to 4.84 per nm²": {"rev-vdW-DF2": -2.3, "r²SCAN+rVV10": -2.7, "optB88-vdW": -2.9, "BEEF-vdW": -1.0}}, "note": "An added molecule's energy is a small difference between two layers, which magnifies their errors several times."}, "structure_of_one_layer": {"molecules_per_nm²": 3.23, "cell_Å": [[2.991, -5.181, 0.0], [2.991, 5.181, 0.0], [0.0, 0.0, 42.0]], "atoms_Å": ["O 3.50 1.74 1.00 held", "Cu 0.98 -0.50 2.22 held", "Cu 2.12 2.66 1.72 held", "Cu 1.95 -2.58 1.63 held", "Cu 3.38 0.08 1.69 held", "O 3.50 -1.71 2.11 held", "O 2.84 -4.79 3.47 held", "Cu 3.04 -1.50 3.91 held", "Cu 4.33 1.22 4.16 held", "Cu 1.33 1.23 4.21 held", "Cu 2.77 3.87 4.25 held", "O 2.84 2.11 4.84 held", "O 2.77 -1.36 5.78", "Cu 2.82 2.08 6.67", "Cu 1.29 -0.49 6.54", "Cu 4.26 -0.51 6.54", "Cu 2.78 -3.07 6.56", "O 5.76 0.37 7.24", "O 2.79 2.05 8.51", "Cu 2.74 5.41 9.10", "Cu 4.23 -2.26 8.96", "Cu 4.31 2.92 9.10", "Cu 2.77 0.25 8.91", "O 2.80 -1.40 9.80", "O 3.59 -0.80 12.06", "P 4.85 0.06 12.11", "O 5.83 -0.03 10.93", "O 4.34 1.59 12.25", "C 5.80 -0.32 13.59", "C 6.92 0.69 13.88", "C 7.75 0.29 15.11", "C 8.79 1.35 15.49", "C 9.64 0.95 16.70", "C 10.71 1.98 17.06", "C 11.55 1.59 18.27", "C 12.61 2.64 18.64", "C 13.46 2.25 19.86", "C 14.54 3.24 20.15", "C 14.68 3.92 21.28", "H 5.06 2.25 12.16", "H 6.21 -1.33 13.45", "H 5.09 -0.38 14.44", "H 7.58 0.78 13.00", "H 6.48 1.69 14.06", "H 7.08 0.10 15.97", "H 8.26 -0.67 14.89", "H 9.45 1.55 14.63", "H 8.27 2.30 15.71", "H 8.99 0.78 17.58", "H 10.13 -0.03 16.51", "H 10.23 2.96 17.24", "H 11.38 2.14 16.18", "H 10.89 1.42 19.14", "H 12.05 0.62 18.08", "H 12.11 3.61 18.84", "H 13.27 2.81 17.77", "H 13.91 1.25 19.66", "H 12.80 2.13 20.74", "H 15.26 3.41 19.33", "H 13.98 3.79 22.12", "H 15.49 4.64 21.43", "H 3.07 -1.16 10.83"]}, "run_times": ["rev-vdW-DF2 relaxation of a molecule in VASP, with the learned potential PET-MAD-S choosing the steps, 3 runs (38 atoms): 414 to 546 s each on 32 vCPUs (AMD EPYC, Intel Xeon).", "single points of a molecule in VASP, in rev-vdW-DF2, optB88-vdW, BEEF-vdW (38 atoms): 464 s on 32 vCPUs (AMD EPYC).", "single points of a molecule in VASP, in r²SCAN+rVV10 (38 atoms): 563 s on 32 vCPUs (AMD EPYC).", "search over packings with the learned potential PET-MAD-S and D3, 11 runs (87 to 162 atoms): 1,292 to 3,041 s each on 32 vCPUs (AMD EPYC, Intel Xeon).", "rev-vdW-DF2 relaxation in VASP, with the learned potential PET-MAD-S choosing the steps, 6 runs (62 to 162 atoms): 580 to 3,275 s each on 32 vCPUs (AMD EPYC, Intel Xeon).", "rev-vdW-DF2 relaxation in VASP, with the learned potential PET-MAD-S choosing the steps, 4 runs (24 to 48 atoms): 1,128 to 2,793 s each on 16 vCPUs (AMD EPYC).", "single points in VASP, in rev-vdW-DF2, optB88-vdW, BEEF-vdW, 2 runs (62 to 162 atoms): 775 to 1,232 s each on 32 vCPUs (AMD EPYC).", "single points in VASP, in r²SCAN+rVV10, 4 runs (24 to 162 atoms): 332 to 1,536 s each on 32 vCPUs (AMD EPYC, Intel Xeon).", "single points in VASP, in rev-vdW-DF2, with spin, 2 runs (62 to 162 atoms): 402 to 756 s each on 32 vCPUs (AMD EPYC, Intel Xeon).", "single points in VASP, in rev-vdW-DF2, optB88-vdW, BEEF-vdW, 2 runs (24 to 48 atoms): 1,032 to 1,592 s each on 16 vCPUs (AMD EPYC).", "search over packings with the learned potential PET-MAD-S and D3, 11 runs (37 to 62 atoms): 210 to 541 s each on 16 vCPUs (AMD EPYC)."]}